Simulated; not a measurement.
{"formula": "In2SnS4", "space_group": "Pnma", "property": "orbital make-up of the electronic states", "method": {"name": "r²SCAN, with Löwdin's projections of the states", "program": "our DFT code", "known_error": "In our tests on 61 crystals, our DFT code and VASP agreed within 0.05 eV on a centre and 1 point on a share nine times in ten, but another choice of orbitals often changes a share by 10 to 60% of itself, and typically moves a centre by 0.1 eV, or by 0.3 for an early metal's d and 0.7 for a metal's p."}, "notes": ["Our DFT code projects the states on free atoms' orbitals, made orthogonal by Löwdin's method, and our own script averages over energy, so counts and shares are approximate.", "A shell's centre is the mean energy of the middle 80% of its filled states, over all its element's atoms, and its marks are the means around their 10% and 90% points. Its count includes its share of the bonds, so a formally empty shell has one too.", "Energies are from the valence-band top, and states are counted down to −17 eV. A shell may have gaps between its marks, so its centre is a mean and needn't be a level. Weight in a distant band can pull a mark far out, and the centre too.", "The shares of the highest filled and the lowest empty state are means over any states that are degenerate with them. Those within 0.3 eV can differ, since a flatter band nearby can outweigh that state.", "The rest of the states lies in shells that aren't named, such as most elements' outer s, or in no orbital, as between the atoms.", "These states are calculated without spin–orbit coupling, which would split In 5p and Sn 5p."], "values": {"filled_shells": {"In 5s": {"electrons_per_atom": 0.9, "centre_eV": -6.66, "lower_mark_eV": -13.3, "upper_mark_eV": -3.9}, "In 5p": {"electrons_per_atom": 1.5, "centre_eV": null, "lower_mark_eV": null, "upper_mark_eV": -2.3}, "Sn 5s": {"electrons_per_atom": 1.8, "centre_eV": -5.33, "lower_mark_eV": -8.5, "upper_mark_eV": -0.7}, "Sn 5p": {"electrons_per_atom": 1.6, "centre_eV": null, "lower_mark_eV": null, "upper_mark_eV": -1.2}, "S 3p": {"electrons_per_atom": 4.6, "centre_eV": -3.01, "lower_mark_eV": -6.0, "upper_mark_eV": -1.3}}, "shares_within_0.3_eV_of_the_valence_band_top_percent": {"S 3p": 63, "Sn 5s": 20, "Sn 5p": 9, "In 5p": 3, "In 5s": 1, "the rest": 3}, "shares_within_0.3_eV_of_the_conduction_band_bottom_percent": {"In 5s": 40, "S 3p": 27, "In 5p": 9, "Sn 5p": 4, "Sn 5s": 4, "the rest": 16}, "shares_of_the_highest_filled_state_percent": {"S 3p": 66, "Sn 5s": 21, "Sn 5p": 7, "In 5p": 2, "In 5s": 1, "the rest": 3}, "shares_of_the_lowest_empty_state_percent": {"In 5s": 39, "S 3p": 22, "In 5p": 11, "Sn 5s": 6, "Sn 5p": 5, "the rest": 18}}, "structure": {"cell": {"a": 12.535, "b": 3.943, "c": 13.19}, "sites": [["In", "4c", 0.0683, 0.25, 0.0996], ["In", "4c", 0.1119, 0.25, 0.6305], ["Sn", "4c", 0.2945, 0.25, 0.8648], ["S", "4c", 0.0882, 0.25, 0.444], ["S", "4c", 0.2738, 0.25, 0.1769], ["S", "4c", 0.3802, 0.25, 0.4801], ["S", "4c", 0.4663, 0.25, 0.736]], "relaxed_in": "r²SCAN", "starting_structure": "a guess, made by putting other elements into another crystal's structure, and relaxing or resizing it with learned potentials"}, "ground_state": {"method": "r²SCAN", "program": "our DFT code", "energy_above_hull_meV_per_atom": 22, "magnetic_order": "none"}, "notes_on_the_results": {"notes": ["Part of In 5p lies far down, among the s bands, which pull its lower mark down to −13.4 eV, and can pull its centre too, which comes out at −6.55 eV, so neither is given as a value.", "Part of Sn 5p lies far down, among the s bands, which pull its lower mark down to −12.6 eV, and can pull its centre too, which comes out at −4.15 eV, so neither is given as a value.", "The remaining notes are on the crystal's structure and ground state.", "At its size, the gap in r²SCAN is typically 20 to 40% too narrow, by our tests, and can be under half the real one."]}, "run_times": {"this_property": ["Our DFT code, r²SCAN single point with density of states (28 atoms, 72 k-points, 350-point k-mesh for the density of states): 73 s on 16 vCPUs (AMD EPYC)."]}}